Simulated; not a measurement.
{"title": "Ordered monolayers of R–SO₃H (R = butyl) on bare Ta(110)", "method": "Plane-wave PAW DFT in VASP 6.6.1, at 0 K with no vibrations. rev-vdW-DF2 relaxed the structures, and r²SCAN+rVV10, optB88-vdW and BEEF-vdW are single points on those. The three vdW-DFs use VASP's recommended PAW datasets at 500 eV, and r²SCAN+rVV10 harder ones at 600 eV. The single points have real-space projectors, a dipole correction and on a metal a finer mesh of k-points than the relaxations. Smearing is Gaussian, of 0.15 eV on a metal and otherwise 0.03, and energies are extrapolated to none. At each density, rigid molecules with extended chains were packed from random starts, the learned potential PET-MAD-S with D3 relaxed and varied the best of those, and DFT relaxed the lowest few. The free molecule is the lowest of up to four conformers, with its chain extended.", "known_errors": "This kind of calculation missed our marks against measured monolayers, each of which was compared at its measured density, or else at the one with the lowest energy per molecule. For 33 layers the change of work function was off by 0.5 to 0.6 eV (69 to 87%, by the functional), mostly too negative, which is about as poor as guessing one value. Only 8 of those were measured from a clean face, and there rev-vdW-DF2 was off by 0.4 eV (56%). The tilts of 22 were off by 23° (109%), mostly too large. The thicknesses of 13 were off by 18%, and the densities of 18 by 19%, both mostly too small. The energies are unchecked. A second, harder search of 55 random layers found a packing over 0.1 eV lower for 3 of them, by up to 0.3 eV (16%). It moved their changes of work function, which depend strongly on the packing, by about 0.14 eV (12%) on average, and by up to 1.6 eV. Finer k-points moved 16 layers' energies by at most 0.02 eV (0.3% on average). The layer is a perfect crystal with at most three molecules in its cell, on a flat face. So small a cell can space the heads unevenly, which overstates a layer's crowding. A real layer has disordered chains, domains and pinholes, and may rebuild the face, as thiolates do on Cu, Ag and Au by binding adatoms. The search started from the stated form of the head, with acidic protons free to move, so another form may be lower. No barrier to forming the layer, or to its falling apart, was calculated. The energies leave out the entropy that a gas loses on binding, and any solvent, so they don't by themselves say which density forms. ", "face": {"name": "bare Ta(110)", "made": "The slab was cut from the bulk crystal, with 4 atomic layers. The lowest 2 are held at the bulk's places. It keeps the lattice constants of r²SCAN+rVV10, and was relaxed again in each layer's own cell."}, "molecule": {"formula": "C₄H₁₀O₃S", "smiles": "OS(=O)(=O)CCCC", "R": "butyl"}, "equation": "R–SO₃H → RSO₃* + ½ H₂", "notation": "* marks what is on the face, and a negative energy is downhill from the clean face and the gas. A tilt is from the face's normal, and the thickness runs from the clean face's highest atom to each molecule's highest, both other than H, and is averaged over the cell's molecules. The change of work function is that of the vacuum level over the face, against that under the slab.", "layers": [{"molecules_per_nm²": 5.21, "area_per_molecule_Å²": 19.2, "molecules_in_the_cell": 2, "k_points": "5×9", "energy_of_the_equation_per_molecule_eV": {"rev-vdW-DF2": -2.64, "r²SCAN+rVV10": -2.91, "optB88-vdW": -2.93, "BEEF-vdW": -2.16}, "energy_per_area_in_rev-vdW-DF2_eV_per_nm²": -13.8, "change_of_work_function_eV": {"rev-vdW-DF2": -2.68, "r²SCAN+rVV10": -2.89, "optB88-vdW": -2.65, "BEEF-vdW": -2.59}, "work_function_of_the_clean_slab_eV": {"rev-vdW-DF2": 5.0, "r²SCAN+rVV10": 5.0, "optB88-vdW": 4.99, "BEEF-vdW": 5.01}, "tilt_of_each_tail_degrees": [36, 25], "thickness_Å": 7.6, "gauche_bonds_within_the_cell's_tails": 0, "each_molecule's_bonds_to_the_face_Å": ["O–Ta 2.18, O–Ta 2.25, O–Ta 2.25", "O–Ta 2.19, O–Ta 2.21"], "packings_relaxed_with_the_potential": 80, "DFT's_other_packings_above_it_eV_per_molecule": [0.05, 0.06]}, {"molecules_per_nm²": 4.35, "area_per_molecule_Å²": 23.0, "molecules_in_the_cell": 1, "k_points": "8×10", "energy_of_the_equation_per_molecule_eV": {"rev-vdW-DF2": -2.73, "r²SCAN+rVV10": -2.98, "optB88-vdW": -2.99, "BEEF-vdW": -2.4}, "energy_per_area_in_rev-vdW-DF2_eV_per_nm²": -11.9, "change_of_work_function_eV": {"rev-vdW-DF2": -3.45, "r²SCAN+rVV10": -3.72, "optB88-vdW": -3.42, "BEEF-vdW": -3.16}, "work_function_of_the_clean_slab_eV": {"rev-vdW-DF2": 5.03, "r²SCAN+rVV10": 5.01, "optB88-vdW": 4.99, "BEEF-vdW": 5.01}, "tilt_of_each_tail_degrees": [43], "thickness_Å": 7.2, "gauche_bonds_within_the_cell's_tails": 0, "each_molecule's_bonds_to_the_face_Å": ["O–Ta 2.27, O–Ta 2.27, O–Ta 2.27"], "packings_relaxed_with_the_potential": 75, "DFT's_other_packings_above_it_eV_per_molecule": [0.1, 0.15]}, {"molecules_per_nm²": 3.72, "area_per_molecule_Å²": 26.8, "molecules_in_the_cell": 2, "k_points": "6×6", "energy_of_the_equation_per_molecule_eV": {"rev-vdW-DF2": -2.75, "r²SCAN+rVV10": -3.02, "optB88-vdW": -3.0, "BEEF-vdW": -2.37}, "energy_per_area_in_rev-vdW-DF2_eV_per_nm²": -10.3, "change_of_work_function_eV": {"rev-vdW-DF2": -3.12, "r²SCAN+rVV10": -3.35, "optB88-vdW": -3.09, "BEEF-vdW": -3.03}, "work_function_of_the_clean_slab_eV": {"rev-vdW-DF2": 4.99, "r²SCAN+rVV10": 5.02, "optB88-vdW": 4.99, "BEEF-vdW": 5.01}, "tilt_of_each_tail_degrees": [37, 85], "thickness_Å": 6.1, "gauche_bonds_within_the_cell's_tails": 0, "each_molecule's_bonds_to_the_face_Å": ["O–Ta 2.22, O–Ta 2.26, O–Ta 2.29", "O–Ta 2.18, O–Ta 2.25, O–Ta 2.34"], "packings_relaxed_with_the_potential": 78, "DFT's_other_packings_above_it_eV_per_molecule": [0.01, 0.02]}], "between_the_densities": {"molecules_per_nm²_with_the_lowest_energy_per_molecule": {"rev-vdW-DF2": 3.72, "r²SCAN+rVV10": 3.72, "optB88-vdW": 3.72, "BEEF-vdW": 4.35}, "one_density_is_within_0.05_eV_of_the_lowest_in_every_method": true, "energy_of_each_added_molecule_eV": {"from 3.72 to 4.35 per nm²": {"rev-vdW-DF2": -2.6, "r²SCAN+rVV10": -2.7, "optB88-vdW": -2.9, "BEEF-vdW": -2.6}, "from 4.35 to 5.21 per nm²": {"rev-vdW-DF2": -2.2, "r²SCAN+rVV10": -2.6, "optB88-vdW": -2.7, "BEEF-vdW": -0.9}}, "note": "An added molecule's energy is a small difference between two layers, which magnifies their errors several times."}, "structure_of_one_layer": {"molecules_per_nm²": 4.35, "cell_Å": [[4.754, 2.689, 0.0], [-3.803, 2.689, 0.0], [0.0, 0.0, 36.0]], "atoms_Å": ["Ta 0.95 1.34 1.00 held", "Ta 1.90 2.69 3.33 held", "Ta -1.90 1.34 5.66", "Ta -0.95 2.69 7.99", "Ta 0.00 4.03 1.00 held", "Ta 0.00 0.00 3.33 held", "Ta 0.95 1.34 5.64", "Ta 1.90 2.68 8.01", "Ta -1.90 1.34 1.00 held", "Ta -0.95 2.69 3.33 held", "Ta 0.00 4.04 5.63", "Ta 0.02 -0.01 7.95", "O -0.13 0.10 10.21", "S -1.29 0.92 10.61", "O -2.59 0.29 10.24", "O -1.14 2.35 10.23", "C -1.27 0.92 12.39", "C -0.00 1.55 12.96", "C 0.11 1.34 14.47", "C 1.38 1.96 15.05", "H -1.36 -0.15 12.67", "H -2.19 1.44 12.71", "H 0.88 1.12 12.44", "H 0.00 2.63 12.71", "H 0.10 0.25 14.69", "H -0.78 1.76 14.97", "H 2.28 1.53 14.59", "H 1.45 1.79 16.14", "H 1.40 3.05 14.88"]}, "run_times": ["rev-vdW-DF2 relaxation of a molecule in VASP, with the learned potential PET-MAD-S choosing the steps, 3 runs (18 atoms): 219 to 421 s each on 32 vCPUs (AMD EPYC, Intel Xeon).", "single points of a molecule in VASP, in rev-vdW-DF2, optB88-vdW, BEEF-vdW (18 atoms): 311 s on 32 vCPUs (AMD EPYC).", "single points of a molecule in VASP, in r²SCAN+rVV10 (18 atoms): 372 s on 32 vCPUs (AMD EPYC).", "rev-vdW-DF2 relaxation of a molecule in VASP, with the learned potential PET-MAD-S choosing the steps (2 atoms): 160 s on 8 vCPUs (AMD EPYC).", "single points of a molecule in VASP, in rev-vdW-DF2, optB88-vdW, BEEF-vdW (2 atoms): 206 s on 8 vCPUs (AMD EPYC).", "single points of a molecule in VASP, in r²SCAN+rVV10 (2 atoms): 183 s on 8 vCPUs (AMD EPYC).", "search over packings with the learned potential PET-MAD-S and D3, 2 runs (54 to 62 atoms): 246 to 275 s each on 32 vCPUs (AMD EPYC, Intel Xeon).", "rev-vdW-DF2 relaxation in VASP, with the learned potential PET-MAD-S choosing the steps, 6 runs (54 to 62 atoms): 1,096 to 3,987 s each on 32 vCPUs (AMD EPYC, Intel Xeon).", "rev-vdW-DF2 relaxation in VASP, with the learned potential PET-MAD-S choosing the steps, 11 runs (12 to 29 atoms): 446 to 1,861 s each on 16 vCPUs (AMD EPYC, Intel Xeon).", "single points in VASP, in rev-vdW-DF2, optB88-vdW, BEEF-vdW, 4 runs (54 to 62 atoms): 2,103 to 3,865 s each on 32 vCPUs (AMD EPYC, Intel Xeon).", "single points in VASP, in r²SCAN+rVV10, 6 runs (12 to 62 atoms): 2,041 to 6,411 s each on 32 vCPUs (AMD EPYC).", "single points in VASP, in rev-vdW-DF2, with spin, 2 runs (54 to 62 atoms): 631 to 2,359 s each on 32 vCPUs (AMD EPYC, Intel Xeon).", "single points in VASP, in rev-vdW-DF2, optB88-vdW, BEEF-vdW, 6 runs (12 to 29 atoms): 1,430 to 4,315 s each on 16 vCPUs (AMD EPYC).", "search over packings with the learned potential PET-MAD-S and D3 (29 atoms): 261 s on 16 vCPUs (AMD EPYC).", "single points in VASP, in rev-vdW-DF2, with spin (29 atoms): 769 s on 16 vCPUs (Intel Xeon)."]}